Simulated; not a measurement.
{"material": "I-4 ZnGa₂Se₄(100) on Pna2₁ ZnGeN₂(010)", "family": "junctions of semiconductors and insulators", "design": {"substrate": "ZnGeN2", "film": "ZnGa2Se4", "fit": 1}, "method": "One abrupt interface between two stoichiometric slabs in vacuum, at 0 K, with the film strained to the substrate. Indices are on the axes of each space group's standard setting. Each crystal was relaxed beforehand in r²SCAN+rVV10 in VASP. The learned potential PET-MAD ranked its faces and endings, and with D3 chose the arrangement, and but for magnetic metals and some other magnets set the film's thinning and inner displacements and each slab's far face, which DFT holds as they are. r²SCAN+rVV10 in our DFT code (PAW, 480 eV, dipole correction) relaxed up to 6 Å on each side of the interface, and the same atoms of each slab alone, for up to three pairs of endings. The values are those of the pair with the highest work of separation less the cost of its two cuts, which is the potential's less what the bare slabs gain in DFT. Band edges are those of the unstrained bulk crystals in HSE06, plus any spin–orbit shift from r²SCAN in VASP, lined up by the atoms' potentials in each slab's middle, and followed to the interface along any field there.", "check_against_measurements": {"summary": "The valence offsets were compared with published measurements on 103 pairs, whatever face was measured, and the conduction offsets on 40, many of them derived from measured gaps. They were 0.91 and 0.93 eV off (root mean square). Half of the valence offsets were within 0.38 eV, but 19 missed by over 1 eV, and the worst by 3.9 eV. Sorted afterwards, those with a face that is said to be made neutral by a partly filled plane, or with a warning of a field, did no better than predicting no change, and those with a gap of over 6 eV were about 1.2 eV off. The work and the dipole are unchecked. About a fifth of the library was added after this comparison: most of its magnets, ordered alloys and semimetals, every crystal of over 24 atoms, and those with Pr, Nd or a noble gas.", "properties": {"valence offset": {"bar": "missed, with a mean error in a change of 0.92 eV, against a bar of 0.35 and 1.76 for predicting no change", "least_change_taken_as_resolved": "0.95 eV"}, "conduction offset": {"bar": "missed, with a mean error in a change of 0.70 eV, against a bar of 0.35 and 1.42 for predicting no change", "least_change_taken_as_resolved": "0.95 eV"}}}, "known_limit": "Our DFT code often warns that a k-mesh, which is shifted off Γ, lacks the crystal's symmetry. For 107 bulk crystals with that warning, the HSE06 gaps were within 0.1 eV of VASP's. Its effect on the slabs is untested.", "warnings": ["Nothing tests how far the two crystals would react in time, or whether this interface could be grown. Other faces, endings or oxygen contents can give very different values."], "caution": "Some of these results are doubtful; see the notes after them.", "substrate": {"formula": "ZnGeN2", "space_group": "Pna2_1", "lattice_lengths_A": [5.439, 6.42, 5.182], "face": "(010)", "cells_in_the_ending": 1, "outer_planes_before_relaxing": "ZnGeN₂, ZnGeN₂ at 1.7 Å", "on_the_relaxed_bare_face": "each element's outermost atom lies at a depth of 0.0 Å for N, 0.3 Å for Zn and 0.4 Å for Ge", "hse06_gap_eV": 3.26, "r2scan_rvv10_gap_without_spin_orbit_coupling_eV": 2.27, "spin_orbit_coupling_included": true, "bare_ionisation_energy_eV": 6.92, "bare_electron_affinity_eV": 3.66}, "film": {"formula": "ZnGa2Se4", "space_group": "I-4", "lattice_lengths_A": [5.533, 5.533, 10.876], "face": "(100)", "cells_in_the_ending": 1, "outer_planes_before_relaxing": "Se₂, ZnGa₂ at 1.5 Å, Se₄ at 2.9 Å (the cut goes through a plane of Se₄, and leaves it partly filled, with Se₂)", "on_the_relaxed_bare_face": "each element's outermost atom lies at a depth of 0.0 Å for Se, 1.3 Å for Ga and 1.9 Å for Zn", "note": "The lattice lengths are the unstrained crystal's, and the bare levels the strained film's.", "hse06_gap_eV": 2.43, "r2scan_rvv10_gap_without_spin_orbit_coupling_eV": 2.05, "spin_orbit_coupling_included": true, "bare_ionisation_energy_eV": 6.76, "bare_electron_affinity_eV": 4.33}, "fit": "1 cell of ZnGa₂Se₄(100) on 2 of ZnGeN₂(010), with [010] along [100], in 56.4 Å² and 145 atoms; the film is strained by −1.7% and −4.7% in the plane and +3.4% along its normal", "values": {"valence_offset_eV": -0.6, "conduction_offset_eV": -1.44, "work_of_separation_J_per_m2": 0.45, "shortest_distance_across_A": 2.52, "interface_dipole_eV": -0.76, "alignment": "staggered (type II), with the lower conduction edge in ZnGa₂Se₄ and the higher valence edge in ZnGeN₂"}, "standard_errors": {"work_of_separation_J_per_m2": 0.03, "valence_offset_eV": 0.03, "conduction_offset_eV": 0.03, "interface_dipole_eV": 0.06, "shortest_distance_across_A": 0.02}, "definitions": {"valence_offset_eV": "The film's valence edge less the substrate's.", "conduction_offset_eV": "The film's conduction edge less the substrate's.", "work_of_separation_J_per_m2": "The energy to part the interface into two relaxed slabs, with the film still strained.", "shortest_distance_across_A": "The shortest distance between an atom of the substrate and one of the film.", "interface_dipole_eV": "How far joining raises the film's levels against the substrate's, from where a common vacuum level puts them.", "standard_errors": "Rough allowances for tied endings, a field in a slab, charge in r²SCAN's bands or a semimetal's gap on the k-mesh. They aren't statistical, and leave out the method's own error."}, "search": ["the learned potential PET-MAD, with D3's dispersion, relaxed 64 placings of 2 pairs of endings, and has a work of separation of 0.48 J/m² for this one", "ZnGeN₂ ends, before relaxing and in one cell of its face, in ZnGeN₂, ZnGeN₂ at 1.7 Å", "ZnGa₂Se₄ ends, before relaxing and in one cell of its face, in Se₂, ZnGa₂ at 1.5 Å, Se₄ at 2.9 Å (the cut goes through a plane of Se₄, and leaves it partly filled, with Se₂)"], "other_endings": ["in the same DFT with ZnGeN₂ ending in another arrangement of the same planes, which ranks 0.01 J/m² behind: valence offset −0.67 eV, conduction offset −1.50 eV, dipole −0.88 eV and work of separation 0.38 J/m², with a bare ionisation energy of 6.96 eV for ZnGeN₂ and Se–Ge nearest across (its joined cell's furthest atom, of Se, moved 1.08 Å)", "another pair of endings ties with the first, in this ranking or in the potential's alone, so its values could have come first"], "bonding": "shortest distance across 2.52 Å (Se–Ge, the film's atom first); contacts within 1.17 times their covalent radii and 0.7 Å of both atoms' shortest: Se–Ge 1.8 per nm² at 2.52 Å, Se–Zn 1.8 per nm² at 2.54 Å", "structure": {"cell_A": [[0.0, 5.439, 0.0], [-10.364, 0.0, 0.0], [0.0, 0.0, 53.76]], "symbols": "N Zn Ge N N Ge Zn N N Zn Ge N N Ge Zn N N Zn Ge N N Ge Zn N N Zn Ge N N Ge Zn N N Zn Ge N N Ge Zn N N Zn Ge N N Ge Zn N N Zn Ge N N Ge Zn N N Zn Ge N N Ge Zn N N Zn Ge N N Ge Zn N N Zn Ge N N Ge Zn N N Zn Ge N N Ge Zn N N Zn Ge N N Ge Zn N Se Se Zn Ga Ga Se Se Se Se Zn Ga Ga Se Se Se Se Zn Ga Ga Se Se Se Se Zn Ga Ga Se Se Se Se Zn Ga Ga Se Se Se Se Zn Ga Ga Se Se Se Se Zn Ga Ga Se Se", "substrate_atoms": 96, "positions_from_the_learned_potential_A": [[-4.48, 3.04, 6.86], [-5.3, 4.74, 7.18], [-2.81, 3.3, 7.27], [-2.02, 4.91, 7.11], [-2.01, 2.18, 8.48], [-2.6, 0.43, 8.59], [-5.19, 2.22, 8.54], [-4.46, 0.35, 8.69], [-1.87, 5.09, 10.11], [-2.6, 3.19, 10.24], [-0.01, 5.02, 10.22], [-4.63, 3.24, 10.29], [-4.62, 0.53, 11.71], [-0.0, 2.3, 11.81], [-2.59, 0.45, 11.82], [-1.86, 2.36, 11.91], [-4.45, 3.08, 13.32], [-5.18, 4.99, 13.41], [-2.59, 3.14, 13.42], [-2.03, 4.91, 13.51], [-2.03, 2.19, 14.92], [-2.59, 0.42, 15.02], [-5.18, 2.27, 15.03], [-4.45, 0.36, 15.12], [-1.86, 5.08, 16.53], [-2.59, 3.17, 16.62], [-0.0, 5.02, 16.63], [-4.62, 3.25, 16.72], [-4.62, 0.53, 18.13], [-0.0, 2.3, 18.23], [-2.59, 0.45, 18.24], [-1.86, 2.36, 18.32], [-4.45, 3.08, 19.74], [-5.18, 4.98, 19.83], [-2.59, 3.13, 19.84], [-2.03, 4.9, 19.92], [-2.04, 2.19, 21.35], [-2.6, 0.41, 21.41], [-5.18, 2.26, 21.45], [-4.46, 0.34, 21.52], [-1.86, 5.08, 22.93], [-2.63, 3.21, 23.11], [-0.0, 5.02, 23.04], [-4.63, 3.24, 23.17], [-4.61, 0.5, 24.53], [-0.2, 2.14, 24.33], [-2.71, 0.67, 24.44], [-1.88, 2.37, 24.76], [-9.66, 3.04, 6.86], [-0.12, 4.74, 7.18], [-7.99, 3.3, 7.27], [-7.2, 4.91, 7.11], [-7.19, 2.18, 8.48], [-7.78, 0.43, 8.59], [-0.0, 2.22, 8.54], [-9.64, 0.35, 8.69], [-7.05, 5.09, 10.11], [-7.78, 3.19, 10.24], [-5.19, 5.02, 10.22], [-9.81, 3.24, 10.29], [-9.8, 0.53, 11.71], [-5.18, 2.3, 11.81], [-7.77, 0.45, 11.82], [-7.04, 2.36, 11.91], [-9.63, 3.08, 13.32], [-10.36, 4.99, 13.41], [-7.77, 3.14, 13.42], [-7.21, 4.91, 13.51], [-7.21, 2.19, 14.92], [-7.77, 0.42, 15.02], [-10.36, 2.27, 15.03], [-9.63, 0.36, 15.12], [-7.04, 5.08, 16.53], [-7.77, 3.17, 16.62], [-5.18, 5.02, 16.63], [-9.8, 3.25, 16.72], [-9.8, 0.53, 18.13], [-5.18, 2.3, 18.23], [-7.77, 0.45, 18.24], [-7.04, 2.36, 18.32], [-9.63, 3.08, 19.74], [-10.36, 4.98, 19.82], [-7.77, 3.14, 19.85], [-7.22, 4.91, 19.92], [-7.22, 2.2, 21.35], [-7.77, 0.42, 21.43], [-0.0, 2.25, 21.4], [-9.64, 0.35, 21.51], [-7.05, 5.09, 22.94], [-7.74, 3.19, 23.13], [-5.19, 5.01, 23.07], [-9.77, 3.27, 23.14], [-9.78, 0.55, 24.49], [-5.32, 2.2, 24.57], [-7.81, 0.66, 24.55], [-7.06, 2.41, 24.78], [-4.57, 5.1, 46.9], [-7.48, 2.48, 46.81], [-3.83, 0.77, 45.03], [-8.26, 1.42, 44.94], [-5.96, 3.83, 45.56], [-10.08, 2.53, 43.91], [-2.04, 5.07, 43.86], [-7.18, 5.15, 43.8], [-4.91, 2.46, 43.76], [-8.64, 3.83, 42.38], [-3.47, 3.8, 42.4], [-0.87, 1.09, 42.36], [-4.85, 5.24, 41.03], [-7.25, 2.36, 40.99], [-2.06, 2.56, 40.9], [-10.04, 5.1, 40.86], [-3.45, 1.1, 39.53], [-8.66, 1.1, 39.52], [-6.05, 3.82, 39.51], [-10.04, 2.52, 38.17], [-2.07, 5.09, 38.13], [-7.24, 5.28, 38.04], [-4.86, 2.38, 38.0], [-8.63, 3.82, 36.66], [-3.47, 3.82, 36.66], [-0.86, 1.1, 36.65], [-4.86, 5.24, 35.31], [-7.25, 2.37, 35.27], [-2.06, 2.56, 35.18], [-10.04, 5.1, 35.14], [-3.45, 1.1, 33.8], [-8.66, 1.1, 33.8], [-6.05, 3.82, 33.79], [-10.03, 2.54, 32.46], [-2.07, 5.07, 32.43], [-7.25, 5.27, 32.3], [-4.85, 2.39, 32.25], [-8.64, 3.79, 30.93], [-3.46, 3.84, 30.93], [-0.86, 1.1, 31.0], [-4.92, 5.21, 29.54], [-7.16, 2.38, 29.52], [-2.0, 2.56, 29.48], [-10.12, 5.1, 29.42], [-3.73, 1.37, 28.29], [-8.33, 0.75, 28.31], [-6.0, 3.78, 27.85], [-7.82, 4.64, 26.63], [-4.12, 3.02, 26.63]], "relaxed_positions_A": [[-4.48, 3.04, 6.86], [-5.3, 4.74, 7.18], [-2.81, 3.3, 7.27], [-2.02, 4.91, 7.11], [-2.01, 2.18, 8.48], [-2.6, 0.43, 8.59], [-5.19, 2.22, 8.54], [-4.46, 0.35, 8.69], [-1.87, 5.09, 10.11], [-2.6, 3.19, 10.24], [-0.01, 5.02, 10.22], [-4.63, 3.24, 10.29], [-4.62, 0.53, 11.71], [-0.0, 2.3, 11.81], [-2.59, 0.45, 11.82], [-1.86, 2.36, 11.91], [-4.45, 3.08, 13.32], [-5.18, 4.99, 13.41], [-2.59, 3.14, 13.42], [-2.03, 4.91, 13.51], [-2.03, 2.19, 14.92], [-2.59, 0.42, 15.02], [-5.18, 2.27, 15.03], [-4.45, 0.36, 15.12], [-1.86, 5.08, 16.53], [-2.59, 3.17, 16.62], [-0.0, 5.02, 16.63], [-4.62, 3.25, 16.72], [-4.62, 0.53, 18.13], [-0.0, 2.3, 18.23], [-2.59, 0.45, 18.24], [-1.86, 2.36, 18.32], [-4.45, 3.08, 19.74], [-5.18, 4.98, 19.83], [-2.59, 3.14, 19.84], [-2.03, 4.91, 19.93], [-2.03, 2.19, 21.35], [-2.6, 0.42, 21.42], [-5.18, 2.26, 21.45], [-4.46, 0.35, 21.53], [-1.86, 5.07, 22.94], [-2.62, 3.21, 23.1], [-0.0, 5.03, 23.05], [-4.63, 3.25, 23.17], [-4.62, 0.51, 24.54], [-0.2, 2.17, 24.37], [-2.7, 0.65, 24.44], [-1.89, 2.37, 24.78], [-9.66, 3.04, 6.86], [-0.12, 4.74, 7.18], [-7.99, 3.3, 7.27], [-7.2, 4.91, 7.11], [-7.19, 2.18, 8.48], [-7.78, 0.43, 8.59], [-0.0, 2.22, 8.54], [-9.64, 0.35, 8.69], [-7.05, 5.09, 10.11], [-7.78, 3.19, 10.24], [-5.19, 5.02, 10.22], [-9.81, 3.24, 10.29], [-9.8, 0.53, 11.71], [-5.18, 2.3, 11.81], [-7.77, 0.45, 11.82], [-7.04, 2.36, 11.91], [-9.63, 3.08, 13.32], [-10.36, 4.99, 13.41], [-7.77, 3.14, 13.42], [-7.21, 4.91, 13.51], [-7.21, 2.19, 14.92], [-7.77, 0.42, 15.02], [-10.36, 2.27, 15.03], [-9.63, 0.36, 15.12], [-7.04, 5.08, 16.53], [-7.77, 3.17, 16.62], [-5.18, 5.02, 16.63], [-9.8, 3.25, 16.72], [-9.8, 0.53, 18.13], [-5.18, 2.3, 18.23], [-7.77, 0.45, 18.24], [-7.04, 2.36, 18.32], [-9.63, 3.08, 19.74], [-10.36, 4.98, 19.83], [-7.77, 3.14, 19.84], [-7.21, 4.91, 19.93], [-7.22, 2.2, 21.35], [-7.77, 0.43, 21.43], [0.0, 2.25, 21.41], [-9.64, 0.36, 21.52], [-7.05, 5.1, 22.94], [-7.74, 3.2, 23.12], [-5.19, 5.01, 23.07], [-9.77, 3.28, 23.15], [-9.79, 0.56, 24.51], [-5.31, 2.21, 24.57], [-7.82, 0.67, 24.52], [-7.06, 2.43, 24.82], [-4.57, 5.09, 46.85], [-7.48, 2.47, 46.76], [-3.82, 0.76, 44.98], [-8.25, 1.41, 44.88], [-5.96, 3.82, 45.51], [-10.08, 2.52, 43.86], [-2.04, 5.06, 43.81], [-7.17, 5.14, 43.75], [-4.91, 2.45, 43.71], [-8.64, 3.82, 42.33], [-3.47, 3.79, 42.35], [-0.87, 1.08, 42.31], [-4.85, 5.23, 40.98], [-7.25, 2.35, 40.94], [-2.06, 2.56, 40.85], [-10.04, 5.09, 40.81], [-3.44, 1.09, 39.47], [-8.65, 1.09, 39.47], [-6.04, 3.81, 39.46], [-10.04, 2.51, 38.12], [-2.07, 5.08, 38.08], [-7.24, 5.28, 37.99], [-4.85, 2.37, 37.95], [-8.63, 3.81, 36.61], [-3.47, 3.81, 36.61], [-0.86, 1.09, 36.6], [-4.86, 5.23, 35.26], [-7.25, 2.36, 35.22], [-2.06, 2.56, 35.13], [-10.04, 5.09, 35.09], [-3.44, 1.09, 33.75], [-8.65, 1.09, 33.75], [-6.04, 3.81, 33.74], [-10.03, 2.54, 32.43], [-2.07, 5.05, 32.39], [-7.25, 5.26, 32.26], [-4.85, 2.38, 32.22], [-8.63, 3.77, 30.86], [-3.47, 3.83, 30.87], [-0.86, 1.08, 30.96], [-4.95, 5.21, 29.53], [-7.18, 2.34, 29.48], [-2.02, 2.53, 29.45], [-10.1, 5.1, 29.39], [-3.75, 1.34, 28.23], [-8.33, 0.73, 28.19], [-5.99, 3.74, 27.82], [-7.81, 4.56, 26.54], [-4.08, 3.04, 26.61]], "largest_force_eV_per_A": 0.039}, "notes_on_the_results": {"warnings": ["ZnGa₂Se₄'s bare levels, and so the dipole, are those of its partly filled plane, and may be far from a real surface's. So may the line-up, where the crystals hardly bond."]}, "run_times": ["structure search with the learned potential PET-MAD and D3 (145 atoms): 539 s on 16 vCPUs (AMD EPYC).", "r²SCAN+rVV10 potentials and edges of a bulk crystal in our DFT code, 2 runs (7 to 16 atoms): 10 to 11 s each on 16 vCPUs (AMD EPYC).", "HSE06 band edges of a bulk crystal in our DFT code, 2 runs (7 to 16 atoms): 11 to 16 s each on 16 vCPUs (AMD EPYC).", "r²SCAN+rVV10 relaxation of a slab in our DFT code, 5 runs (49 to 145 atoms): 73 to 804 s each on 16 vCPUs (Intel Xeon).", "r²SCAN+rVV10 single point of a slab in our DFT code, 5 runs (49 to 145 atoms): 36 to 214 s each on 16 vCPUs (Intel Xeon)."]}